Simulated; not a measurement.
{"formula": "Ra2OCl2", "space_group": "Ibam", "property": "band gap", "method": {"name": "HSE06, without phonons or spin–orbit coupling, but for the values that name the coupling", "program": "dft", "known_error": "In our tests on crystals other than halides to which it gave 4 to 6 eV, HSE06 missed 14 measured band gaps by 0.4 eV on average, nearly always too narrow, and 28 edges of absorption by as much, either way."}, "notes": ["HSE06's band edges were sought on its k-mesh, at points where the ground state's bands lie at or near their edges, and where its own levels pointed to a narrower gap. So a place that symmetry doesn't fix is usually taken from those bands, and is only rough.", "The change that spin–orbit coupling makes to the gap is from HSE06 made self-consistent with it.", "Coordinates of k are in the reciprocal axes of the conventional cell.", "The remaining notes are on the crystal's structure and ground state.", "Nearly all the compounds of Ra from which the hull is built are copies of like elements' compounds, so a missing competing phase is likelier than usual."], "structure": {"cell": {"a": 7.311, "b": 12.788, "c": 6.592}, "sites": [["Ra", "8j", 0.1979, 0.1027, 0], ["O", "4a", 0, 0, 0.25], ["Cl", "8j", 0.1499, 0.3573, 0]], "relaxed_in": "r²SCAN+rVV10", "starting_structure": "a guess, made by putting other elements into another crystal's structure, with its cell estimated from like compounds, by learned potentials and a fit to DFT's volumes"}, "values": {"band_gap_eV": 4.26, "gap_type": "indirect", "valence_top_at": "near k = (0.43, 0.08, 0.03)", "conduction_bottom_at": "Γ", "least_direct_gap_eV": 4.36, "least_direct_gap_at": "Γ", "band_gap_with_spin_orbit_eV": 4.15, "least_direct_gap_with_spin_orbit_eV": 4.27}, "ground_state": {"method": "r²SCAN+rVV10", "program": "dft", "energy_above_hull_meV_per_atom": 0, "band_gap_eV": 3.35, "band_gap_with_spin_orbit_eV": 3.25, "magnetic_order": "none"}, "run_times": {"this_property": ["HSE06 single point with band energies, 2 runs (10 atoms, 16 k-points): 9 s (bands at 2 k-points) and 10 s (bands at 5 k-points) on 16 vCPUs (Intel Xeon).", "HSE06+SOC single point with band energies (10 atoms, 16 k-points, bands at 2 k-points): 8.3 min on 32 vCPUs (Intel Xeon).", "Together these used 4.5 vCPU-hours."]}}